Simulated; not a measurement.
{"formula": "Ni7Ge8", "space_group": "P2/m", "property": "orbital make-up of the electronic states", "method": {"name": "r²SCAN, with Löwdin's projections of the states", "program": "our DFT code", "known_error": "In our tests on 61 crystals, our DFT code and VASP agreed within 0.05 eV on a centre and 1 point on a share nine times in ten, but another choice of orbitals often changes a share by 10 to 60% of itself, and typically moves a centre by 0.1 eV, or by 0.3 for an early metal's d and 0.7 for a metal's p."}, "notes": ["Our DFT code projects the states on free atoms' orbitals, made orthogonal by Löwdin's method, and our own script averages over energy, so counts and shares are approximate.", "A shell's centre is the mean energy of the middle 80% of its filled states, over all its element's atoms, and its marks are the means around their 10% and 90% points. Its count includes its share of the bonds, so a formally empty shell has one too.", "Energies are from the Fermi level, and states are counted down to −12 eV, or −17 for Ge 4s and Ge 4p. A shell may have gaps between its marks, so its centre is a mean and needn't be a level. Weight in a distant band can pull a mark far out, and the centre too.", "Densities of states are of both spins, and are converged to about 5%, except beside narrow peaks and in dips. Those at the Fermi level are averaged over about 0.1 eV, so beside a steep edge they take in its tail.", "The rest of the states lies in shells that aren't named, such as most elements' outer s, or in no orbital, as between the atoms. Most metals' empty p shells aren't projected on, so their neighbours' counts and shares take in part of that weight."], "values": {"filled_shells": {"Ni 3d": {"electrons_per_atom": 8.9, "centre_eV": -2.45, "lower_mark_eV": -4.3, "upper_mark_eV": -1.1}, "Ge 4s": {"electrons_per_atom": 1.5, "centre_eV": -9.08, "lower_mark_eV": -11.9, "upper_mark_eV": -3.9}, "Ge 4p": {"electrons_per_atom": 2.8, "centre_eV": -4.19, "lower_mark_eV": -8.9, "upper_mark_eV": -1.0}}, "states_at_the_fermi_level_per_eV_per_atom": 0.33, "mean_states_per_eV_per_atom_in_ranges_from_the_fermi_level": {"−1.5 to 0 eV": 0.72, "−0.3 to 0 eV": 0.4, "0 to 0.3 eV": 0.31, "0 to 1.5 eV": 0.33}, "shares_at_the_fermi_level_percent": {"Ni 3d": 52, "Ge 4p": 37, "Ge 4s": 7, "the rest": 5}, "states_at_the_fermi_level_per_eV_per_atom_of_its_element": {"Ni 3d": 0.37, "Ge 4s": 0.041, "Ge 4p": 0.23}}, "structure": {"cell": {"a": 4.852, "b": 3.754, "c": 11.502, "beta": 102.41}, "sites": [["Ni", "1a", 0, 0, 0], ["Ni", "1d", 0.5, 0, 0], ["Ni", "1f", 0, 0.5, 0.5], ["Ni", "2m", 0.3832, 0, 0.2131], ["Ni", "2n", 0.1358, 0.5, 0.2992], ["Ge", "2m", 0.1365, 0, 0.8108], ["Ge", "2m", 0.2518, 0, 0.4384], ["Ge", "2n", 0.2803, 0.5, 0.0756], ["Ge", "2n", 0.3519, 0.5, 0.6754]], "relaxed_in": "r²SCAN", "starting_structure": "a guess, made by putting other elements into another crystal's structure, and relaxing or resizing it with learned potentials"}, "ground_state": {"method": "r²SCAN", "program": "our DFT code", "energy_above_hull_meV_per_atom": 40, "magnetic_order": "none"}, "notes_on_the_results": {"notes": ["Within 1.5 eV of the Fermi level the density of states, per eV and atom and averaged over about 0.1 eV, is highest (1.67) at the lower end of that range. Within 1.5 eV of the Fermi level it is lowest (0.27) at +0.30 eV."]}, "run_times": {"this_property": ["Our DFT code, r²SCAN single point with density of states (15 atoms, 320 k-points, 1,512-point k-mesh for the density of states): 2.1 min on 16 vCPUs (AMD EPYC)."]}}